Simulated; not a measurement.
{"series": "Local modes of C_Al–Ga_Al in α-Al₂O₃, by charge", "what_changes": "the charge", "about": "These values are gathered from the members' own records, and the series may have further members that aren't given here. A pair of members is compared in the methods that have both. The methods disagree on it if two put it in opposite orders, each by more than any stated margin, and it's otherwise too close to tell if one is within that margin. Signs are counted likewise. A percentage is null where the mean size is within the margin. Agreement between methods doesn't show that they're right.", "quantities": [{"quantity": "the harmonic wavenumber of the highest local vibrational mode of the defect's light atoms and their neighbours, in cm⁻¹", "methods_and_checks": ["Plane-wave PAW DFT in VASP, by finite displacements, in cells of 64 to 224 sites. Each method relaxes the defect itself, on one fixed lattice. A mode counts as local only outside the host's phonon bands, so a defect with none may still vibrate faster than one whose mode lies in a gap between them. Another method's value is for the mode that is highest in r²SCAN, though it may not be that method's own highest. It's r²SCAN's value times their ratio, which may be from a smaller cell or fewer k-points. A small v is a vacancy. For modes of heavier atoms, r²SCAN passed a check against 45 measured lines in semiconductors, with none in an oxide. It found no mode for one. Its harmonic values of the rest were 2.0% off on average and 9% at worst, and its changes between defects in one host were 8% off, with the right sign in 269 of the 270 that were over 3%. HSE06 was about 2% off, and PBEsol and RPBE 3 to 4% too low."], "members": [{"member": "+1", "note": "In r²SCAN it lies 60% above the host's phonon bands. The light atom with the largest share is C (75%), which is nearest to O at 1.29 Å and O at 1.30 Å.", "r²SCAN": 1407.0, "HSE06": 1450.0, "PBEsol": 1402.0, "RPBE": 1387.0}, {"member": "+2", "note": "In r²SCAN it lies 61% above the host's phonon bands. The light atom with the largest share is C (75%), which is nearest to O at 1.29 Å and O at 1.30 Å. A small gap between its levels may soften it.", "r²SCAN": 1413.0, "HSE06": 1462.0}, {"member": "+3", "note": "In r²SCAN it lies 61% above the host's phonon bands. The light atom with the largest share is C (75%), which is nearest to O at 1.29 Å and O at 1.30 Å.", "r²SCAN": 1412.0, "HSE06": 1461.0, "PBEsol": 1404.0, "RPBE": 1390.0}], "agreement": {"margin": 10.0, "all methods": {"on_each_member's_sign": {"agree": 3, "disagree": 0}, "on_each_pair's_order": {"agree": 0, "disagree": 0, "too_close_to_tell": 3}}, "HSE06 against r²SCAN": {"on_each_member's_sign": {"agree": 3, "disagree": 0}, "on_each_pair's_order": {"agree": 0, "disagree": 0, "too_close_to_tell": 3}, "mean_difference": 47.0, "mean_absolute_difference_as_percent_of_the_mean_size": 3.3, "mean_absolute_difference_in_changes_between_members_as_percent_of_their_mean_size": null}, "PBEsol against r²SCAN": {"on_each_member's_sign": {"agree": 2, "disagree": 0}, "on_each_pair's_order": {"agree": 0, "disagree": 0, "too_close_to_tell": 1}, "mean_difference": -6.5, "mean_absolute_difference_as_percent_of_the_mean_size": 0.5, "mean_absolute_difference_in_changes_between_members_as_percent_of_their_mean_size": null}, "RPBE against r²SCAN": {"on_each_member's_sign": {"agree": 2, "disagree": 0}, "on_each_pair's_order": {"agree": 0, "disagree": 0, "too_close_to_tell": 1}, "mean_difference": -21.0, "mean_absolute_difference_as_percent_of_the_mean_size": 1.5, "mean_absolute_difference_in_changes_between_members_as_percent_of_their_mean_size": null}}}]}